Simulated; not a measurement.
{"formula": "SrMgZn", "space_group": "P4/nmm", "property": "plasma frequency and Fermi velocity", "method": {"name": "r²SCAN", "program": "The DFT code and BoltzTraP2 26.3.1", "known_error": "In our tests on 28 metals, its plasma frequencies missed the measured ones by 13% in the median and were mostly too high, most of all in the magnets Fe and FeSn, at 1.7 and 2.6 times the measured."}, "notes": ["BoltzTraP2 interpolated the bands from 792 irreducible k-points. The sums over the Fermi surface are at 300 K, without spin–orbit coupling. The plasma frequency is Drude's, unscreened. All electrons are taken to have one mean free path λ, which isn't calculated. Correlations that make electrons heavier are left out."], "caution": "The crystal's structure or ground state is in some doubt; see the notes after the results.", "structure": {"origin_choice": 2, "cell": {"a": 4.563, "c": 8.089}, "sites": [["Sr", "2c", 0.25, 0.25, 0.3428], ["Mg", "2a", 0.75, 0.25, 0], ["Zn", "2c", 0.25, 0.25, 0.782]], "relaxed_in": "r²SCAN", "starting_structure": "a guess, made by putting other elements into another crystal's structure, and relaxing or resizing it with learned potentials"}, "values": {"plasma_frequency_eV": 4.94, "rms_fermi_velocity_1e5_m_per_s": 6.54, "resistivity_times_mean_free_path_1e-16_ohm_m2": 13.8, "lowest_plasma_frequency_eV": 2.69, "highest_plasma_frequency_eV": 5.74, "resistivity_times_mean_free_path_along_best_axis_1e-16_ohm_m2": 10.2, "resistivity_times_mean_free_path_along_worst_axis_1e-16_ohm_m2": 46.9}, "ground_state": {"method": "r²SCAN", "program": "dft", "energy_above_hull_meV_per_atom": 3, "magnetic_order": "none"}, "notes_on_the_results": {"notes": ["The plasma frequency is 5.74 eV in the ab plane and 2.69 along c, with a root mean square of 4.94. On their own k-mesh, these sums have 0.61 states per eV and atom at the Fermi level.", "The resistivity times λ is 10.2 × 10⁻¹⁶ Ω m² in the ab plane and 46.9 along c, with a harmonic mean of 13.8.", "The remaining notes are on the crystal's structure and ground state.", "Learned potentials relaxed some other structures of this formula and put them higher, and DFT didn't calculate them, so one may still be lower."]}, "run_times": {"this_property": ["r²SCAN single point with band energies, 2 runs (6 atoms, 294 k-points): 9 s (bands at 50 k-points) and 17 s (bands at 126 k-points) on 4 vCPUs (AMD EPYC).", "r²SCAN single point with band energies, 5 runs (6 atoms, 294 k-points): from 9 s (bands at 292 k-points) to 21 s (bands at 320 k-points) on 16 vCPUs (AMD EPYC), summing to 72 s.", "BoltzTraP2, band interpolation and Boltzmann transport, 4 runs (6 atoms, 5 bands): from 6 s (126 irreducible k-points) to 11 s (792 irreducible k-points) on 4 vCPUs (AMD EPYC), summing to 35 s.", "Together these used 23 vCPU-minutes."]}}